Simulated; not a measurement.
{"material": "Imm2 Cu₂GeTe₃(010) on P4₁2₁2 TeO₂(101)", "family": "metals on semiconductors and insulators", "design": {"substrate": "TeO2", "film": "Cu2GeTe3", "fit": 1}, "method": "One abrupt interface between two stoichiometric slabs in vacuum, at 0 K, with the film strained to the substrate. Indices are on the axes of each space group's standard setting. Each crystal was relaxed beforehand in r²SCAN+rVV10 in VASP. The learned potential PET-MAD ranked its faces and endings, and with D3 chose the arrangement, and but for magnetic metals and some other magnets set the film's thinning and inner displacements and each slab's far face, which DFT holds as they are. r²SCAN+rVV10 in our DFT code (PAW, 480 eV, dipole correction) relaxed up to 6 Å on each side of the interface, and the same atoms of each slab alone, for up to three pairs of endings. The values are those of the pair with the highest work of separation less the cost of its two cuts, which is the potential's less what the bare slabs gain in DFT. Band edges are those of the unstrained bulk crystals in HSE06, plus any spin–orbit shift from r²SCAN in VASP, lined up by the atoms' potentials in each slab's middle, and followed to the interface along any field there.", "check_against_measurements": {"summary": "The barriers were compared with published measurements on 249 pairs, whatever face was measured and with a pair's two barriers related by its measured gap, and were 0.45 eV off for electrons and 0.53 for holes (root mean square), with the largest misses on wide gaps. Their differences between two substrates under one metal beat predicting none, though for electrons only narrowly without the gaps of over 5 eV, but those between two metals on one substrate didn't: they were 0.44 eV off against 0.38, though 70% of those measured at 0.2 eV or more had the right sign. The works were compared with those of 62 pairs, mostly from liquid drops on ceramics or glass and then raised by 28% (the median by which the solid metals' calculated surface energies exceed their liquids' measured surface tensions), and were 0.76 J/m² too high on average, most of all on nitrides, SiC and diamond, and their differences were worse than predicting none (1.04 against 0.54 J/m²). The dipole is unchecked. Where two metals' barriers were calculated to differ by 0.65 eV or more, the measured difference was typically a third of that, so a ranking of metals is the calculation's, and may not hold in real contacts. The 25 electron barriers that were calculated at 0.6 eV or less, with 1.5 eV or more for holes, were 0.5 eV too low on average. About a fifth of the library was added after this comparison: most of its magnets, ordered alloys and semimetals, every crystal of over 24 atoms, and those with Pr, Nd or a noble gas. Eleven electron barriers with those metals, seven of them Cr's, were then 0.77 eV off, or 0.43 without Cr on BN, which was 2.2 eV too low. Three more were stopped unfinished.", "properties": {"electron barrier": {"bar": "missed, with an error in a change of substrate of 0.63 eV, against a bar of 0.40 and 1.31 for predicting no change", "least_change_taken_as_resolved": "0.65 eV"}, "hole barrier": {"bar": "missed, with an error in a change of substrate of 0.80 eV, against a bar of 0.40 and 1.71 for predicting no change", "least_change_taken_as_resolved": "0.8 eV"}}, "failed": {"a barrier's change between two metals on one substrate": "an error of 0.44 eV, against a bar of 0.40 and 0.38 for predicting no change", "work of separation": "an error in a change of 1.04 J/m², against a bar of 0.45 and 0.54 for predicting no change"}}, "known_limit": "Against measurements of liquid metals on crystals with a gap, this method's works of separation did worse than predicting no change. They are those of ideal, clean faces, and can be many times the measured ones, above all on diamond, SiC and nitrides.", "warnings": ["Nothing tests how far the two crystals would react in time, or whether this interface could be grown. Other faces, endings or oxygen contents can give very different values."], "substrate": {"formula": "TeO2", "space_group": "P4_12_12", "lattice_lengths_A": [4.776, 4.776, 7.6], "face": "(101)", "cells_in_the_ending": 1, "outer_planes_before_relaxing": "TeO₂, TeO at 0.9 Å, O at 1.2 Å, TeO at 1.7 Å", "on_the_relaxed_bare_face": "each element's outermost atom lies at a depth of 0.0 Å for O and 0.1 Å for Te", "hse06_gap_eV": 4.13, "r2scan_rvv10_gap_without_spin_orbit_coupling_eV": 3.46, "spin_orbit_coupling_included": true, "bare_ionisation_energy_eV": 7.07, "bare_electron_affinity_eV": 2.94}, "film": {"formula": "Cu2GeTe3", "space_group": "Imm2", "lattice_lengths_A": [4.28, 12.592, 5.886], "face": "(010)", "cells_in_the_ending": 1, "outer_planes_before_relaxing": "CuTe, GeTe at 2.2 Å", "on_the_relaxed_bare_face": "each element's outermost atom lies at a depth of 0.0 Å for Te, 0.7 Å for Cu and 2.2 Å for Ge", "note": "The lattice lengths are the unstrained crystal's, and the bare levels the strained film's.", "bare_work_function_eV": 4.64}, "fit": "5 cells of Cu₂GeTe₃(010) on 3 of TeO₂(101), with [201] along [1-1-1], in 128.6 Å² and 240 atoms; the film is strained by +4.7% and −2.4% in the plane and −1.0% along its normal", "values": {"electron_barrier_eV": 1.53, "hole_barrier_eV": 2.59, "work_of_separation_J_per_m2": 0.28, "shortest_distance_across_A": 1.96, "interface_dipole_eV": 0.17}, "standard_errors": {}, "definitions": {"electron_barrier_eV": "The substrate's conduction edge less the Fermi level.", "hole_barrier_eV": "The Fermi level less the substrate's valence edge.", "work_of_separation_J_per_m2": "The energy to part the interface into two relaxed slabs, with the film still strained.", "shortest_distance_across_A": "The shortest distance between an atom of the substrate and one of the film.", "interface_dipole_eV": "How far joining raises the film's levels against the substrate's, from where a common vacuum level puts them."}, "search": ["the learned potential PET-MAD, with D3's dispersion, relaxed 32 placings, and has a work of separation of 0.30 J/m² for this one", "TeO₂ ends, before relaxing and in one cell of its face, in TeO₂, TeO at 0.9 Å, O at 1.2 Å, TeO at 1.7 Å", "Cu₂GeTe₃ ends, before relaxing and in one cell of its face, in CuTe, GeTe at 2.2 Å"], "other_endings": [], "bonding": "shortest distance across 1.96 Å (Cu–O, the film's atom first); contacts within 1.17 times their covalent radii and 0.7 Å of both atoms' shortest: Cu–O 0.8 per nm² at 1.96 Å, Cu–Te 0.8 per nm² at 3.01 Å, Te–Te 0.8 per nm² at 3.10 Å", "structure": {"cell_A": [[4.776, 8.976, 0.0], [-9.552, 8.976, 0.0], [0.0, 0.0, 46.08]], "symbols": "Te O O O Te O O Te O O O Te Te O O O Te O O Te O O O Te Te O O O Te O O Te O O O Te Te O O O Te O O Te O O O Te Te O O O Te O O Te O O O Te Te O O O Te O O Te O O O Te Te O O O Te O O Te O O O Te Te O O O Te O O Te O O O Te Te O O O Te O O Te O O O Te Te O O O Te O O Te O O O Te Te O O O Te O O Te O O O Te Te O O O Te O O Te O O O Te Te O O O Te O O Te O O O Te Te O O O Te O O Te O O O Te Te O O O Te O O Te O O O Te Te Cu Ge Te Cu Te Te Cu Ge Te Cu Te Te Cu Ge Te Cu Te Te Cu Ge Te Cu Te Te Cu Ge Te Cu Te Te Cu Ge Te Cu Te Te Cu Ge Te Cu Te Te Cu Ge Te Cu Te Te Cu Ge Te Cu Te Te Cu Ge Te Cu Te", "substrate_atoms": 180, "positions_from_the_learned_potential_A": [[-4.82, 7.47, 7.22], [-4.05, 14.39, 7.36], [-0.91, 9.21, 7.12], [-0.75, 11.95, 7.62], [-2.1, 10.67, 7.95], [-6.18, 6.71, 8.3], [-8.52, 8.15, 8.71], [-4.61, 13.37, 8.84], [-3.21, 12.1, 9.1], [-3.16, 14.55, 9.99], [-1.66, 10.03, 9.69], [-7.28, 7.32, 9.98], [-0.09, 10.37, 11.13], [-4.12, 16.72, 11.29], [-0.65, 12.16, 11.34], [-5.92, 5.8, 11.85], [-2.28, 13.27, 12.15], [-1.23, 9.48, 12.35], [-3.62, 10.84, 12.77], [-4.67, 16.03, 12.98], [-3.54, 14.54, 13.26], [-7.82, 8.14, 13.79], [-1.73, 12.67, 13.85], [-2.5, 9.93, 13.99], [-0.11, 12.93, 15.18], [-4.12, 10.19, 15.32], [-5.43, 5.74, 15.38], [-5.93, 8.32, 15.91], [-7.05, 6.83, 16.19], [-1.23, 12.02, 16.4], [-3.62, 13.38, 16.82], [-4.67, 9.59, 17.02], [-8.32, 8.11, 17.31], [-3.04, 10.68, 17.83], [-6.51, 6.23, 17.9], [-2.5, 12.47, 18.03], [-4.88, 6.49, 19.23], [-4.12, 12.73, 19.36], [-5.43, 8.29, 19.43], [-1.16, 10.86, 19.95], [-2.28, 9.37, 20.24], [-1.23, 14.57, 20.44], [-3.62, 15.92, 20.86], [-4.67, 12.16, 21.09], [-3.54, 10.64, 21.39], [-3.02, 13.24, 21.87], [-6.5, 8.69, 21.92], [-2.47, 15.03, 22.07], [-0.09, 9.07, 23.28], [-4.05, 15.29, 23.49], [-0.58, 10.87, 23.35], [-0.88, 13.35, 24.09], [-2.22, 12.02, 24.29], [-6.14, 8.31, 24.48], [-3.79, 9.91, 24.85], [-4.48, 14.72, 25.25], [-3.26, 13.3, 25.51], [-3.14, 16.01, 26.08], [-1.66, 11.06, 25.84], [-7.2, 8.89, 26.06], [-4.82, 16.44, 7.22], [0.72, 5.41, 7.36], [-5.68, 9.21, 7.12], [-5.52, 11.95, 7.62], [-6.88, 10.67, 7.95], [3.37, 6.71, 8.3], [1.03, 8.15, 8.71], [0.17, 4.39, 8.84], [1.56, 3.12, 9.1], [1.62, 5.57, 9.99], [-6.44, 10.03, 9.69], [2.27, 7.32, 9.98], [-4.87, 10.37, 11.13], [0.66, 7.74, 11.29], [-5.42, 12.16, 11.34], [-5.92, 14.77, 11.85], [-7.05, 13.27, 12.15], [-6.01, 9.48, 12.35], [-8.4, 10.84, 12.77], [0.11, 7.05, 12.98], [1.23, 5.57, 13.26], [1.73, 8.14, 13.79], [-6.51, 12.67, 13.85], [-7.27, 9.93, 13.99], [-4.88, 12.93, 15.18], [-8.9, 10.19, 15.32], [-5.43, 14.72, 15.38], [3.62, 8.32, 15.91], [2.5, 6.83, 16.19], [-6.01, 12.02, 16.4], [1.16, 4.4, 16.82], [0.11, 0.62, 17.02], [1.23, 8.11, 17.31], [-7.82, 10.68, 17.83], [3.04, 6.23, 17.9], [-7.27, 12.47, 18.03], [-4.88, 15.47, 19.23], [0.66, 3.76, 19.36], [4.12, 8.29, 19.43], [-5.93, 10.86, 19.95], [-7.05, 9.37, 20.24], [-6.01, 14.57, 20.44], [1.16, 6.94, 20.86], [0.1, 3.17, 21.08], [-8.34, 10.64, 21.4], [1.73, 4.26, 21.86], [3.06, 8.7, 21.91], [2.3, 6.04, 22.08], [-4.9, 9.16, 23.22], [0.73, 6.29, 23.6], [-5.6, 10.9, 23.18], [-5.85, 13.35, 24.16], [-7.11, 11.96, 24.33], [3.46, 7.96, 24.34], [-8.67, 9.52, 25.05], [0.23, 5.61, 25.3], [1.38, 4.17, 25.69], [1.81, 6.8, 26.14], [-6.5, 10.93, 25.79], [2.49, 8.54, 25.98], [-0.04, 7.47, 7.22], [-4.05, 5.41, 7.36], [3.87, 9.21, 7.12], [-0.75, 2.97, 7.62], [2.68, 10.67, 7.95], [-1.4, 6.71, 8.3], [-3.74, 8.15, 8.71], [-4.61, 4.39, 8.84], [-3.21, 3.12, 9.1], [-3.16, 5.57, 9.99], [3.11, 10.03, 9.69], [-2.5, 7.32, 9.98], [-0.09, 1.4, 11.13], [-4.12, 7.74, 11.29], [-0.65, 3.18, 11.34], [-1.15, 5.8, 11.85], [-2.28, 4.29, 12.15], [3.54, 9.48, 12.35], [1.16, 10.84, 12.77], [-4.67, 7.05, 12.98], [-3.54, 5.57, 13.26], [-3.04, 8.14, 13.79], [-1.73, 3.69, 13.85], [2.28, 9.93, 13.99], [-0.11, 3.95, 15.18], [0.66, 10.19, 15.32], [-0.66, 5.74, 15.38], [-1.16, 8.32, 15.91], [-2.28, 6.83, 16.19], [-1.23, 3.05, 16.4], [-3.62, 4.4, 16.82], [0.11, 9.59, 17.02], [-3.54, 8.11, 17.31], [1.73, 10.68, 17.83], [-1.73, 6.23, 17.9], [-2.5, 3.5, 18.03], [-0.11, 6.49, 19.23], [0.66, 12.73, 19.36], [-0.66, 8.29, 19.43], [-1.16, 1.88, 19.95], [2.5, 9.37, 20.24], [-1.23, 5.59, 20.44], [-3.62, 6.94, 20.86], [0.13, 12.13, 21.09], [1.24, 10.62, 21.38], [-3.03, 4.24, 21.92], [-1.7, 8.75, 21.95], [-2.5, 6.05, 22.1], [4.63, 9.08, 23.26], [-4.11, 6.43, 23.43], [-0.9, 1.78, 23.53], [-0.98, 4.37, 24.18], [-2.34, 3.1, 24.65], [-1.37, 8.35, 24.58], [1.14, 9.45, 25.01], [-4.63, 5.9, 25.18], [-3.27, 4.66, 25.63], [-3.49, 7.42, 25.96], [-1.77, 2.47, 26.3], [-2.49, 9.14, 26.0], [-2.92, 3.28, 38.96], [-8.18, 8.81, 38.24], [2.48, 11.11, 36.75], [0.37, 1.53, 36.71], [-8.38, 9.18, 34.66], [-2.99, 3.4, 34.57], [0.37, 1.62, 32.67], [2.6, 10.96, 32.59], [-8.5, 9.35, 30.49], [-2.86, 3.26, 30.46], [-2.15, 2.34, 28.22], [1.01, 9.19, 28.6], [-5.79, 8.66, 38.96], [-1.5, 5.22, 38.24], [-5.16, 7.52, 36.75], [-2.49, 6.92, 36.71], [-1.7, 5.59, 34.66], [-5.85, 8.79, 34.57], [-2.51, 6.99, 32.7], [-5.05, 7.36, 32.56], [-1.74, 5.65, 30.63], [-5.82, 8.75, 30.53], [-4.85, 7.02, 29.02], [-1.55, 14.08, 28.31], [0.9, 5.07, 38.96], [-4.36, 10.6, 38.24], [1.53, 3.93, 36.75], [-5.36, 12.3, 36.71], [-4.56, 10.97, 34.66], [0.83, 5.2, 34.57], [-5.37, 12.41, 32.7], [1.65, 3.83, 32.54], [-4.68, 11.18, 30.54], [0.92, 5.11, 30.43], [-7.69, 12.43, 28.77], [0.35, 1.51, 28.31], [-1.97, 10.46, 38.96], [2.32, 7.01, 38.24], [-1.34, 9.32, 36.75], [1.33, 8.71, 36.71], [2.12, 7.38, 34.66], [-2.03, 10.58, 34.57], [1.29, 8.78, 32.69], [-1.23, 9.19, 32.58], [1.94, 7.59, 30.47], [-2.07, 10.5, 30.52], [-1.47, 8.78, 28.78], [-2.47, 6.54, 28.36], [-4.84, 15.84, 38.96], [-0.54, 12.4, 38.24], [-4.2, 14.7, 36.75], [-1.54, 14.1, 36.71], [-0.74, 12.77, 34.66], [-4.9, 15.97, 34.57], [-1.54, 14.13, 32.63], [-4.08, 14.6, 32.53], [-0.78, 12.89, 30.45], [-4.92, 15.94, 30.48], [-3.97, 14.19, 28.99], [-5.26, 12.17, 28.25]], "relaxed_positions_A": [[-4.82, 7.47, 7.22], [-4.05, 14.39, 7.36], [-0.91, 9.21, 7.12], [-0.75, 11.95, 7.62], [-2.1, 10.67, 7.95], [-6.18, 6.71, 8.3], [-8.52, 8.15, 8.71], [-4.61, 13.37, 8.84], [-3.21, 12.1, 9.1], [-3.16, 14.55, 9.99], [-1.66, 10.03, 9.69], [-7.28, 7.32, 9.98], [-0.09, 10.37, 11.13], [-4.12, 16.72, 11.29], [-0.65, 12.16, 11.34], [-5.92, 5.8, 11.85], [-2.28, 13.27, 12.15], [-1.23, 9.48, 12.35], [-3.62, 10.84, 12.77], [-4.67, 16.03, 12.98], [-3.54, 14.54, 13.26], [-7.82, 8.14, 13.79], [-1.73, 12.67, 13.85], [-2.5, 9.93, 13.99], [-0.11, 12.93, 15.18], [-4.12, 10.19, 15.32], [-5.43, 5.74, 15.38], [-5.93, 8.32, 15.91], [-7.05, 6.83, 16.19], [-1.23, 12.02, 16.4], [-3.62, 13.38, 16.82], [-4.67, 9.59, 17.02], [-8.32, 8.11, 17.31], [-3.04, 10.68, 17.83], [-6.51, 6.23, 17.9], [-2.5, 12.47, 18.03], [-4.88, 6.49, 19.23], [-4.12, 12.73, 19.36], [-5.43, 8.29, 19.43], [-1.16, 10.86, 19.95], [-2.28, 9.37, 20.24], [-1.23, 14.57, 20.44], [-3.62, 15.92, 20.86], [-4.67, 12.15, 21.08], [-3.55, 10.64, 21.37], [-3.02, 13.24, 21.87], [-6.5, 8.69, 21.91], [-2.47, 15.03, 22.07], [-0.09, 9.08, 23.28], [-4.06, 15.28, 23.47], [-0.58, 10.86, 23.35], [-0.89, 13.35, 24.08], [-2.21, 12.02, 24.29], [-6.13, 8.32, 24.48], [-3.81, 9.88, 24.84], [-4.49, 14.72, 25.22], [-3.25, 13.31, 25.48], [-3.18, 16.02, 26.04], [-1.68, 11.06, 25.84], [-7.22, 8.89, 26.03], [-4.82, 16.44, 7.22], [0.72, 5.41, 7.36], [-5.68, 9.21, 7.12], [-5.52, 11.95, 7.62], [-6.88, 10.67, 7.95], [3.37, 6.71, 8.3], [1.03, 8.15, 8.71], [0.17, 4.39, 8.84], [1.56, 3.12, 9.1], [1.62, 5.57, 9.99], [-6.44, 10.03, 9.69], [2.27, 7.32, 9.98], [-4.87, 10.37, 11.13], [0.66, 7.74, 11.29], [-5.42, 12.16, 11.34], [-5.92, 14.77, 11.85], [-7.05, 13.27, 12.15], [-6.01, 9.48, 12.35], [-8.4, 10.84, 12.77], [0.11, 7.05, 12.98], [1.23, 5.57, 13.26], [1.73, 8.14, 13.79], [-6.51, 12.67, 13.85], [-7.27, 9.93, 13.99], [-4.88, 12.93, 15.18], [-8.9, 10.19, 15.32], [-5.43, 14.72, 15.38], [3.62, 8.32, 15.91], [2.5, 6.83, 16.19], [-6.01, 12.02, 16.4], [1.16, 4.4, 16.82], [0.11, 0.62, 17.02], [1.23, 8.11, 17.31], [-7.82, 10.68, 17.83], [3.04, 6.23, 17.9], [-7.27, 12.47, 18.03], [-4.88, 15.47, 19.23], [0.66, 3.76, 19.36], [4.12, 8.29, 19.43], [-5.93, 10.86, 19.95], [-7.05, 9.37, 20.24], [-6.01, 14.57, 20.44], [1.16, 6.94, 20.86], [0.1, 3.16, 21.07], [-8.34, 10.64, 21.38], [1.72, 4.26, 21.86], [3.04, 8.7, 21.91], [2.3, 6.04, 22.07], [-4.92, 9.16, 23.22], [0.72, 6.3, 23.59], [-5.6, 10.89, 23.17], [-5.85, 13.33, 24.14], [-7.11, 11.95, 24.31], [3.47, 7.96, 24.34], [-8.67, 9.51, 25.01], [0.23, 5.61, 25.27], [1.39, 4.18, 25.66], [1.8, 6.81, 26.12], [-6.52, 10.91, 25.77], [2.48, 8.54, 25.98], [-0.04, 7.47, 7.22], [-4.05, 5.41, 7.36], [3.87, 9.21, 7.12], [-0.75, 2.97, 7.62], [2.68, 10.67, 7.95], [-1.4, 6.71, 8.3], [-3.74, 8.15, 8.71], [-4.61, 4.39, 8.84], [-3.21, 3.12, 9.1], [-3.16, 5.57, 9.99], [3.11, 10.03, 9.69], [-2.5, 7.32, 9.98], [-0.09, 1.4, 11.13], [-4.12, 7.74, 11.29], [-0.65, 3.18, 11.34], [-1.15, 5.8, 11.85], [-2.28, 4.29, 12.15], [3.54, 9.48, 12.35], [1.16, 10.84, 12.77], [-4.67, 7.05, 12.98], [-3.54, 5.57, 13.26], [-3.04, 8.14, 13.79], [-1.73, 3.69, 13.85], [2.28, 9.93, 13.99], [-0.11, 3.95, 15.18], [0.66, 10.19, 15.32], [-0.66, 5.74, 15.38], [-1.16, 8.32, 15.91], [-2.28, 6.83, 16.19], [-1.23, 3.05, 16.4], [-3.62, 4.4, 16.82], [0.11, 9.59, 17.02], [-3.54, 8.11, 17.31], [1.73, 10.68, 17.83], [-1.73, 6.23, 17.9], [-2.5, 3.5, 18.03], [-0.11, 6.49, 19.23], [0.66, 12.73, 19.36], [-0.66, 8.29, 19.43], [-1.16, 1.88, 19.95], [2.5, 9.37, 20.24], [-1.23, 5.59, 20.44], [-3.62, 6.94, 20.86], [0.12, 12.13, 21.08], [1.24, 10.62, 21.36], [-3.05, 4.25, 21.92], [-1.71, 8.75, 21.95], [-2.5, 6.05, 22.09], [4.62, 9.07, 23.25], [-4.11, 6.42, 23.42], [-0.9, 1.77, 23.52], [-0.97, 4.36, 24.16], [-2.34, 3.1, 24.62], [-1.35, 8.36, 24.59], [1.15, 9.44, 24.99], [-4.62, 5.89, 25.17], [-3.26, 4.67, 25.59], [-3.49, 7.42, 25.94], [-1.77, 2.45, 26.26], [-2.51, 9.12, 25.97], [-2.9, 3.27, 38.95], [-8.16, 8.8, 38.23], [2.5, 11.11, 36.74], [0.39, 1.52, 36.7], [-8.36, 9.17, 34.66], [-2.97, 3.4, 34.56], [0.39, 1.62, 32.67], [2.62, 10.95, 32.58], [-8.47, 9.32, 30.5], [-2.84, 3.24, 30.45], [-2.12, 2.37, 28.19], [1.03, 9.24, 28.63], [-5.77, 8.65, 38.95], [-1.48, 5.21, 38.23], [-5.14, 7.52, 36.74], [-2.47, 6.91, 36.7], [-1.68, 5.58, 34.66], [-5.83, 8.78, 34.56], [-2.48, 7.01, 32.73], [-5.03, 7.36, 32.57], [-1.7, 5.63, 30.68], [-5.79, 8.7, 30.51], [-4.82, 6.93, 29.04], [-1.52, 14.03, 28.31], [0.92, 5.06, 38.95], [-4.34, 10.6, 38.23], [1.55, 3.93, 36.74], [-5.34, 12.3, 36.7], [-4.54, 10.97, 34.66], [0.85, 5.19, 34.56], [-5.36, 12.4, 32.72], [1.67, 3.81, 32.56], [-4.69, 11.15, 30.55], [0.95, 5.08, 30.45], [-7.71, 12.41, 28.76], [0.35, 1.48, 28.31], [-1.95, 10.45, 38.95], [2.35, 7.01, 38.23], [-1.32, 9.31, 36.74], [1.35, 8.71, 36.7], [2.15, 7.38, 34.66], [-2.01, 10.58, 34.56], [1.32, 8.77, 32.7], [-1.19, 9.19, 32.59], [1.97, 7.58, 30.46], [-2.08, 10.46, 30.53], [-1.43, 8.79, 28.76], [-2.42, 6.54, 28.42], [-4.81, 15.84, 38.95], [-0.52, 12.39, 38.23], [-4.18, 14.7, 36.74], [-1.52, 14.09, 36.7], [-0.72, 12.76, 34.66], [-4.88, 15.96, 34.56], [-1.52, 14.13, 32.64], [-4.06, 14.58, 32.55], [-0.78, 12.85, 30.47], [-4.88, 15.91, 30.47], [-3.93, 14.18, 28.96], [-5.27, 12.19, 28.28]], "largest_force_eV_per_A": 0.036}, "run_times": ["structure search with the learned potential PET-MAD and D3 (240 atoms): 813 s on 16 vCPUs (AMD EPYC).", "r²SCAN+rVV10 potentials and edges of a bulk crystal in our DFT code (12 atoms): 5 s on 16 vCPUs (AMD EPYC).", "HSE06 band edges of a bulk crystal in our DFT code (12 atoms): 10 s on 16 vCPUs (AMD EPYC).", "r²SCAN+rVV10 relaxation of a slab in our DFT code, 3 runs (60 to 240 atoms): 62 to 749 s each on 16 vCPUs (AMD EPYC).", "r²SCAN+rVV10 single point of a slab in our DFT code (240 atoms): 643 s on 60 vCPUs (Intel Xeon).", "r²SCAN+rVV10 single point of a slab in our DFT code, 2 runs (60 to 180 atoms): 91 to 401 s each on 16 vCPUs (AMD EPYC)."]}